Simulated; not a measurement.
{"series": "Selective deposition: each precursor on a layer of HCOOH [formic acid] on bare Ru(0001)", "what_changes": "the precursor", "about": "These values are gathered from the members' own records, and the series may have further members that aren't given here. A pair of members is compared in the methods that have both. The methods disagree on it if two put it in opposite orders, each by more than any stated margin, and it's otherwise too close to tell if one is within that margin. Signs are counted likewise. A percentage is null where the mean size is within the margin. Agreement between methods doesn't show that they're right.", "quantities": [{"quantity": "the whole precursor's adsorption energy on the full layer, in eV", "methods_and_checks": ["Plane-wave PAW DFT on slabs in the DFT code. Learned potentials proposed the structures, r²SCAN+rVV10 converged them, and any other method is a single point on those. Energies have no zero-point terms. Each member has the fastest of its searched reactions, by transition-state theory at 250 °C and 10 Pa, so the sort can change along the series. A product can fall back until its by-product leaves, or until a further step uses it up, which is assumed to take a second. An H atom that splits off an arriving molecule on a metal is assumed not to return. The layer is one packing in a small periodic cell, on an ideal slab, and a missing molecule repeats in every cell. A real layer has a range of gaps, and boundaries and dirt, and can spread aside to make room. A co-reactant can also change it, as by hydrolysing a silane's remaining ligands. So these numbers don't say whether a real film grows. No barrier in a layer has been checked against a measurement. Forty cases on layers were searched again, from another seed and with twice the effort. In r²SCAN+rVV10, 76 bound states moved by 0.06 eV on average (5% of the binding), and three were lower by 0.2 to 0.9 eV. 126 reactions' tops moved by 0.15 eV (13% of their mean distance from the gas's level): 12 were lower by 0.2 to 1.3 eV, and 14 higher by 0.2 to 1.0. So the fastest rate at 250 °C moved over a hundredfold on 17 of 75 faces. Both searches share their potentials and their rules for sites, and can miss the same path. These are calculated steps on ideal slabs, and no forecast of whether or where a film grows, even where the methods agree. A rule that we built on such steps called 22 of 50 published cases of selective deposition rightly (44%), where always saying “no selectivity” gets 25."], "members": [{"member": "Hf(NMe₂)₄ [tetrakis(dimethylamido)hafnium]", "r²SCAN+rVV10": -0.99, "rev-vdW-DF2": -0.8, "optB88-vdW": -1.11}, {"member": "HfCl₄ [hafnium tetrachloride]", "r²SCAN+rVV10": -1.16, "rev-vdW-DF2": -0.71, "optB88-vdW": -0.86}, {"member": "HfCp(NMe₂)₃ [(cyclopentadienyl)tris(dimethylamido)hafnium]", "r²SCAN+rVV10": -1.12, "rev-vdW-DF2": -0.91, "optB88-vdW": -1.22}, {"member": "Ru(EtCp)₂ [bis(ethylcyclopentadienyl)ruthenium]", "r²SCAN+rVV10": -0.92, "rev-vdW-DF2": -0.76, "optB88-vdW": -1.05}, {"member": "RuO₄ [ruthenium tetroxide]", "r²SCAN+rVV10": -1.58, "rev-vdW-DF2": -1.09, "optB88-vdW": -1.23}]}, {"quantity": "the energy of the fastest reaction's top on the full layer, from the reactants, in eV", "methods_and_checks": ["Plane-wave PAW DFT on slabs in the DFT code. Learned potentials proposed the structures, r²SCAN+rVV10 converged them, and any other method is a single point on those. Energies have no zero-point terms. Each member has the fastest of its searched reactions, by transition-state theory at 250 °C and 10 Pa, so the sort can change along the series. A product can fall back until its by-product leaves, or until a further step uses it up, which is assumed to take a second. An H atom that splits off an arriving molecule on a metal is assumed not to return. The layer is one packing in a small periodic cell, on an ideal slab, and a missing molecule repeats in every cell. A real layer has a range of gaps, and boundaries and dirt, and can spread aside to make room. A co-reactant can also change it, as by hydrolysing a silane's remaining ligands. So these numbers don't say whether a real film grows. No barrier in a layer has been checked against a measurement. Forty cases on layers were searched again, from another seed and with twice the effort. In r²SCAN+rVV10, 76 bound states moved by 0.06 eV on average (5% of the binding), and three were lower by 0.2 to 0.9 eV. 126 reactions' tops moved by 0.15 eV (13% of their mean distance from the gas's level): 12 were lower by 0.2 to 1.3 eV, and 14 higher by 0.2 to 1.0. So the fastest rate at 250 °C moved over a hundredfold on 17 of 75 faces. Both searches share their potentials and their rules for sites, and can miss the same path. These are calculated steps on ideal slabs, and no forecast of whether or where a film grows, even where the methods agree. A rule that we built on such steps called 22 of 50 published cases of selective deposition rightly (44%), where always saying “no selectivity” gets 25."], "members": [{"member": "Hf(NMe₂)₄ [tetrakis(dimethylamido)hafnium]", "note": "Hf(NMe₂)₄ → C₈H₂₃HfN₄* + H*, by C–H scission. Somewhere on its path inhibitors have moved across the face, with no barrier calculated for that.", "r²SCAN+rVV10": 0.11, "rev-vdW-DF2": 0.38, "optB88-vdW": 0.05}, {"member": "HfCl₄ [hafnium tetrachloride]", "note": "[CHO₂]* + HfCl₄ → Cl* + [CHO₂]HfCl₃*, where the inhibitor's group is in square brackets. Its top is a constrained structure, and no saddle.", "r²SCAN+rVV10": -0.4, "rev-vdW-DF2": -0.23, "optB88-vdW": -0.47}, {"member": "HfCp(NMe₂)₃ [(cyclopentadienyl)tris(dimethylamido)hafnium]", "note": "HfCp(NMe₂)₃ → C₁₁H₂₂HfN₃* + H*, by C–H scission. Its product has a HfC₁₁H₂₂N₃ with no bond to the face or the layer. Whether that would stay wasn't calculated. Somewhere on its path inhibitors have moved across the face, with no barrier calculated for that.", "r²SCAN+rVV10": 0.05, "rev-vdW-DF2": 0.32, "optB88-vdW": 0.05}, {"member": "Ru(EtCp)₂ [bis(ethylcyclopentadienyl)ruthenium]", "note": "Ru(EtCp)₂ → C₁₄H₁₇Ru* + H*, by C–H scission. Its top is a constrained structure, and no saddle.", "r²SCAN+rVV10": 2.49, "rev-vdW-DF2": 2.69, "optB88-vdW": 2.62}, {"member": "RuO₄ [ruthenium tetroxide]", "note": "[CO₂]H* + RuO₄ → [CO₂]ORuO₂(OH)*, where the inhibitor's group is in square brackets.", "r²SCAN+rVV10": -0.51, "rev-vdW-DF2": -0.02, "optB88-vdW": -0.09}]}, {"quantity": "the whole precursor's adsorption energy on the layer with one molecule missing, in eV", "methods_and_checks": ["Plane-wave PAW DFT on slabs in the DFT code. Learned potentials proposed the structures, r²SCAN+rVV10 converged them, and any other method is a single point on those. Energies have no zero-point terms. Each member has the fastest of its searched reactions, by transition-state theory at 250 °C and 10 Pa, so the sort can change along the series. A product can fall back until its by-product leaves, or until a further step uses it up, which is assumed to take a second. An H atom that splits off an arriving molecule on a metal is assumed not to return. The layer is one packing in a small periodic cell, on an ideal slab, and a missing molecule repeats in every cell. A real layer has a range of gaps, and boundaries and dirt, and can spread aside to make room. A co-reactant can also change it, as by hydrolysing a silane's remaining ligands. So these numbers don't say whether a real film grows. No barrier in a layer has been checked against a measurement. Forty cases on layers were searched again, from another seed and with twice the effort. In r²SCAN+rVV10, 76 bound states moved by 0.06 eV on average (5% of the binding), and three were lower by 0.2 to 0.9 eV. 126 reactions' tops moved by 0.15 eV (13% of their mean distance from the gas's level): 12 were lower by 0.2 to 1.3 eV, and 14 higher by 0.2 to 1.0. So the fastest rate at 250 °C moved over a hundredfold on 17 of 75 faces. Both searches share their potentials and their rules for sites, and can miss the same path. These are calculated steps on ideal slabs, and no forecast of whether or where a film grows, even where the methods agree. A rule that we built on such steps called 22 of 50 published cases of selective deposition rightly (44%), where always saying “no selectivity” gets 25."], "members": [{"member": "Hf(NMe₂)₄ [tetrakis(dimethylamido)hafnium]", "r²SCAN+rVV10": -0.95, "rev-vdW-DF2": -0.77, "optB88-vdW": -1.09}, {"member": "HfCl₄ [hafnium tetrachloride]", "r²SCAN+rVV10": -2.11, "rev-vdW-DF2": -1.62, "optB88-vdW": -1.8}, {"member": "HfCp(NMe₂)₃ [(cyclopentadienyl)tris(dimethylamido)hafnium]", "r²SCAN+rVV10": -1.09, "rev-vdW-DF2": -0.88, "optB88-vdW": -1.2}, {"member": "Ru(EtCp)₂ [bis(ethylcyclopentadienyl)ruthenium]", "r²SCAN+rVV10": -0.9, "rev-vdW-DF2": -0.74, "optB88-vdW": -1.0}, {"member": "RuO₄ [ruthenium tetroxide]", "r²SCAN+rVV10": -2.61, "rev-vdW-DF2": -2.12, "optB88-vdW": -2.23}]}, {"quantity": "the energy of the fastest reaction's top on the layer with one molecule missing, from the reactants, in eV", "methods_and_checks": ["Plane-wave PAW DFT on slabs in the DFT code. Learned potentials proposed the structures, r²SCAN+rVV10 converged them, and any other method is a single point on those. Energies have no zero-point terms. Each member has the fastest of its searched reactions, by transition-state theory at 250 °C and 10 Pa, so the sort can change along the series. A product can fall back until its by-product leaves, or until a further step uses it up, which is assumed to take a second. An H atom that splits off an arriving molecule on a metal is assumed not to return. The layer is one packing in a small periodic cell, on an ideal slab, and a missing molecule repeats in every cell. A real layer has a range of gaps, and boundaries and dirt, and can spread aside to make room. A co-reactant can also change it, as by hydrolysing a silane's remaining ligands. So these numbers don't say whether a real film grows. No barrier in a layer has been checked against a measurement. Forty cases on layers were searched again, from another seed and with twice the effort. In r²SCAN+rVV10, 76 bound states moved by 0.06 eV on average (5% of the binding), and three were lower by 0.2 to 0.9 eV. 126 reactions' tops moved by 0.15 eV (13% of their mean distance from the gas's level): 12 were lower by 0.2 to 1.3 eV, and 14 higher by 0.2 to 1.0. So the fastest rate at 250 °C moved over a hundredfold on 17 of 75 faces. Both searches share their potentials and their rules for sites, and can miss the same path. These are calculated steps on ideal slabs, and no forecast of whether or where a film grows, even where the methods agree. A rule that we built on such steps called 22 of 50 published cases of selective deposition rightly (44%), where always saying “no selectivity” gets 25."], "members": [{"member": "Hf(NMe₂)₄ [tetrakis(dimethylamido)hafnium]", "note": "Hf(NMe₂)₄ → C₈H₂₃HfN₄* + H*, by C–H scission. Somewhere on its path inhibitors have moved across the face, with no barrier calculated for that.", "r²SCAN+rVV10": -0.44, "rev-vdW-DF2": -0.2, "optB88-vdW": -0.52}, {"member": "HfCl₄ [hafnium tetrachloride]", "note": "[CHO₂]* + HfCl₄ → Cl* + [CHO₂]HfCl₃*, where the inhibitor's group is in square brackets.", "r²SCAN+rVV10": -1.8, "rev-vdW-DF2": -1.32, "optB88-vdW": -1.51}, {"member": "HfCp(NMe₂)₃ [(cyclopentadienyl)tris(dimethylamido)hafnium]", "note": "HfCp(NMe₂)₃ → C₁₁H₂₂HfN₃* + H*, by C–H scission. Its product has a HfC₁₁H₂₂N₃ with no bond to the face or the layer. Whether that would stay wasn't calculated. Somewhere on its path inhibitors have moved across the face, with no barrier calculated for that.", "r²SCAN+rVV10": -0.08, "rev-vdW-DF2": 0.15, "optB88-vdW": -0.14}, {"member": "Ru(EtCp)₂ [bis(ethylcyclopentadienyl)ruthenium]", "note": "Ru(EtCp)₂ → C₁₄H₁₇Ru* + H*, by C–H scission.", "r²SCAN+rVV10": 0.64, "rev-vdW-DF2": 0.85, "optB88-vdW": 0.75}, {"member": "RuO₄ [ruthenium tetroxide]", "note": "RuO₄ → RuO₃* + O*. The single point of the reaction's top lies 0.10 eV below the run that made its structure, so the two are probably in different electronic states. Somewhere on its path inhibitors have moved across the face, with no barrier calculated for that.", "r²SCAN+rVV10": -1.74, "rev-vdW-DF2": -1.11, "optB88-vdW": -1.17}]}]}